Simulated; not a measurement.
{"series": "Adsorption of pyridine on monoclinic ZrO₂(-111)", "what_changes": "how the surface is ended", "about": "These values are gathered from the members' own records, and the series may have further members that aren't given here. A pair of members is compared in the methods that have both. The methods disagree on it if two put it in opposite orders, each by more than any stated margin, and it's otherwise too close to tell if one is within that margin. Signs are counted likewise. A percentage is null where the mean size is within the margin. Agreement between methods doesn't show that they're right.", "quantities": [{"quantity": "adsorption energy, in eV", "methods_and_checks": ["Plane-wave PAW DFT, with one adsorbate in a periodic slab's cell. A learned potential proposed the poses, r²SCAN+rVV10 relaxed the best, and the other functionals took its lowest structure, which they relaxed again on metals and left as it was elsewhere, so another form may be lower in them. Each value is for the lowest structure found in which the adsorbate stays whole, counted from the clean slab and the free adsorbate, and is negative for binding. A member that reacted in every start, or in effect in its lowest structure, is missing. Reactions weren't searched for and no barrier was calculated, so a member with no remark on a lower product may be only metastable too. Members can also differ in their cell, as each one's coverage shows, and unlike surfaces in their slab's thickness and in how fully they're ended."], "members": [{"member": "bare monoclinic ZrO₂(-111)", "note": "0.8 per nm²; N bonded to the surface's Zr at 2.41 Å", "r²SCAN+rVV10": -1.41, "rev-vdW-DF2": -1.27, "RPBE-D3": -1.23, "HSE06-D3": -1.5, "ωB97M-V": -1.47}, {"member": "fluorinated monoclinic ZrO₂(-111), with 18.0 F per nm²", "note": "0.8 per nm²; N bonded to the surface's Zr at 2.43 Å, with 1 Zr–F bond of the slab opened; counted from a metastable form of the clean slab; its class is unchecked against measurements", "r²SCAN+rVV10": -1.39, "rev-vdW-DF2": -1.2, "RPBE-D3": -1.04, "HSE06-D3": -1.46, "ωB97M-V": -1.43}, {"member": "hydroxylated monoclinic ZrO₂(-111), with 4.5 bridging OH per nm²", "note": "0.8 per nm²; N bonded to the surface's Zr at 2.50 Å; its class is unchecked against measurements", "r²SCAN+rVV10": -1.19, "rev-vdW-DF2": -1.05, "RPBE-D3": -1.03, "HSE06-D3": -1.27, "ωB97M-V": -1.26}, {"member": "hydroxylated monoclinic ZrO₂(-111), with 2.3 terminal OH, 2.3 bridging OH and 2.3 H₂O per nm²", "note": "0.8 per nm²; N bonded to the surface's Zr at 2.45 Å; its class is unchecked against measurements", "r²SCAN+rVV10": -1.34, "rev-vdW-DF2": -1.19, "RPBE-D3": -1.13, "HSE06-D3": -1.4, "ωB97M-V": -1.4}], "agreement": {"margin": 0.05, "all methods": {"on_each_member's_sign": {"agree": 4, "disagree": 0}, "on_each_pair's_order": {"agree": 3, "disagree": 1, "too_close_to_tell": 2}}, "rev-vdW-DF2 against r²SCAN+rVV10": {"on_each_member's_sign": {"agree": 4, "disagree": 0}, "on_each_pair's_order": {"agree": 4, "disagree": 0, "too_close_to_tell": 2}, "mean_difference": 0.155, "mean_absolute_difference_as_percent_of_the_mean_size": 11.6, "mean_absolute_difference_in_changes_between_members_as_percent_of_their_mean_size": 22.5}, "RPBE-D3 against r²SCAN+rVV10": {"on_each_member's_sign": {"agree": 4, "disagree": 0}, "on_each_pair's_order": {"agree": 3, "disagree": 0, "too_close_to_tell": 3}, "mean_difference": 0.225, "mean_absolute_difference_as_percent_of_the_mean_size": 16.9, "mean_absolute_difference_in_changes_between_members_as_percent_of_their_mean_size": 84.5}, "HSE06-D3 against r²SCAN+rVV10": {"on_each_member's_sign": {"agree": 4, "disagree": 0}, "on_each_pair's_order": {"agree": 4, "disagree": 0, "too_close_to_tell": 2}, "mean_difference": -0.075, "mean_absolute_difference_as_percent_of_the_mean_size": 5.6, "mean_absolute_difference_in_changes_between_members_as_percent_of_their_mean_size": 14.1}, "ωB97M-V against r²SCAN+rVV10": {"on_each_member's_sign": {"agree": 4, "disagree": 0}, "on_each_pair's_order": {"agree": 4, "disagree": 0, "too_close_to_tell": 2}, "mean_difference": -0.0575, "mean_absolute_difference_as_percent_of_the_mean_size": 4.3, "mean_absolute_difference_in_changes_between_members_as_percent_of_their_mean_size": 12.7}}}]}